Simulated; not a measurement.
{"formula": "K5AuO2At2", "space_group": "Pbam", "property": "relaxed structure and formation energy", "method": {"name": "r²SCAN+rVV10", "program": "our DFT code", "known_error": "On compounds with a large volume per atom in our tests, it missed measured formation enthalpies by 0.06 eV per atom and volumes by 1.7% on average."}, "notes": ["A learned potential took the relaxation's first steps, and DFT finished it. No distortion of lower symmetry was looked for, except any that an order of spins or orbitals brings, so the crystal may be unstable against one.", "The values with spin–orbit coupling rest on a further run, with no atom moved. All the others leave it out. In our tests on six compounds, our DFT code and VASP differed by 0.01 eV per atom on average in the coupling's effect on the formation energy.", "The hull is built from a list of measured and predicted phases of these elements, in the same method. Most of those were relaxed by a learned potential and then loosely by DFT, which in a few left the potential's cell as it was.", "A label such as K1 counts that element's sites, in the structure's order.", "Our list of phases has no other structure of this formula, so none was compared.", "Nearly all the compounds of At from which the hull is built are copies of like elements' compounds, so a missing competing phase is likelier than usual.", "Spin–orbit coupling, left out unless a result names it, is strong in At. In our r²SCAN tests it raised four astatides' formation energies by 0.2 eV per At atom, lowered KAtF₄'s by as much, and narrowed the astatides' gaps by up to 0.9 eV.", "Astatine has no stable isotope, so this crystal is radioactive.", "In our tests on compounds of Rh, Ir, Pd, Pt or Au with oxygen or a halogen, the gap in r²SCAN+rVV10 was typically 30 to 50% narrower than HSE06's, which may itself be too wide."], "structure": {"cell": {"a": 7.198, "b": 14.065, "c": 5.523}, "sites": [["K", "2a", 0, 0, 0], ["K", "4g", 0.0949, 0.2598, 0], ["K", "4h", 0.166, 0.6001, 0.5], ["Au", "2c", 0, 0.5, 0], ["O", "4g", 0.182, 0.6101, 0], ["At", "4h", 0.1555, 0.8558, 0.5]], "relaxed_in": "r²SCAN+rVV10", "before_relaxation": {"source": "a guess, made by putting other elements into another crystal's structure, with its cell estimated from like compounds, by learned potentials and a fit to DFT's volumes", "space_group": "Pbam", "cell": {"a": 7.313, "b": 14.222, "c": 5.603}, "sites": [["K", "2a", 0, 0, 0], ["K", "4g", 0.0927, 0.2615, 0], ["K", "4h", 0.1656, 0.5984, 0.5], ["Au", "2c", 0, 0.5, 0], ["O", "4g", 0.1816, 0.6087, 0], ["At", "4h", 0.1548, 0.8547, 0.5]]}}, "values": {"formation_energy_eV_per_atom": -1.334, "energy_above_hull_meV_per_atom": 0, "band_gap_eV": 2.18, "gap_is_direct": false, "least_direct_gap_eV": 2.2, "density_g_per_cm3": 5.02, "volume_Å3_per_atom": 27.96, "magnetic_order": "none", "formation_energy_with_spin_orbit_eV_per_atom": -1.285, "band_gap_with_spin_orbit_eV": 2.09, "least_direct_gap_with_spin_orbit_eV": 2.13, "dimensions_of_bonding": 3, "is_polar": false, "nearest_neighbours_Å": {"Au–O": 2.03, "K–O": 2.65, "K–At": 3.56}, "neighbours": {"K1": "2 O at 2.76 Å (180° apart), 2 Au at 3.60 Å and 4 At at 3.60 Å [KO₂At₄ octahedron, angles 80 to 100°]", "K2": "2 O at 2.65 and 2.70 Å (170° apart), 1 Au at 3.45 Å, 4 At (2 at 3.56 and 2 at 3.68 Å) and 2 K at 3.61 Å [KO₂At₄ octahedron, angles 80 to 102°]", "K3": "2 O at 2.77 Å (172° apart), 2 Au at 3.32 Å, 4 At at 3.58 to 3.73 Å and 1 K at 3.69 Å [KO₂At₄ octahedron, angles 79 to 120°]", "Au": "2 O at 2.03 Å (180° apart)", "O": "1 Au at 2.03 Å and 5 K at 2.65 to 2.77 Å", "At": "10 K at 3.56 to 3.73 Å"}, "lowest_mixture_of_other_formulas": [{"formula": "K3AuO2", "space_group": "P4_12_12", "share_of_atoms": 0.6, "formation_energy_eV_per_atom": -1.182, "structure_is_by_analogy": true}, {"formula": "KAt", "space_group": "Fm-3m", "share_of_atoms": 0.4, "formation_energy_eV_per_atom": -1.491, "structure_is_by_analogy": true}], "energy_above_that_mixture_meV_per_atom": -29}, "notes_on_the_results": {"notes": ["The formation energy is relative to bcc K, fcc Au, O₂ molecules and solid At₂ (a calculated form, as the solid has never been made).", "The relaxed crystal is itself among the listed phases, one built by analogy with a form of K₅AuO₂I₂.", "No moments survive from a start with parallel spins.", "The band gap is indirect, from the zone-boundary point k = (0.5, 0.5, 0) to Γ. The least direct gap lies at Γ. Here k is in the reciprocal axes of the conventional cell."]}, "run_times": {"relaxation_and_ground_state": ["The learned potential PET-MAD, first guess at the structure, which DFT may not use (20 atoms): 12 s on 4 vCPUs (AMD EPYC).", "Our DFT code, r²SCAN+rVV10 single point, 2 runs (20 atoms): 59 s (12 k-points) and 2.0 min (18 k-points, spin-polarised) on 4 vCPUs (Intel Xeon).", "Our DFT code, r²SCAN+rVV10 single point (20 atoms, 80 k-points): 21 s on 16 vCPUs (Intel Xeon).", "Our DFT code, r²SCAN+rVV10 relaxation (20 atoms, 18 k-points, 8 steps): 1.8 min on 16 vCPUs (Intel Xeon).", "Our DFT code, r²SCAN+rVV10 single point with band energies, 2 runs (20 atoms, 16 k-points): 23 s (bands at 16 k-points) and 27 s (bands at 42 k-points) on 16 vCPUs (Intel Xeon).", "Our DFT code, r²SCAN+rVV10+SOC single point with band energies (20 atoms, 12 k-points, bands at 13 k-points): 3.4 min on 16 vCPUs (Intel Xeon).", "Together these used 1.9 vCPU-hours."]}}